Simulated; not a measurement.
{"formula": "SrScAu2", "space_group": "Fm-3m", "property": "plasma frequency and Fermi velocity", "method": {"name": "r²SCAN", "program": "The DFT code and BoltzTraP2 26.3.1", "known_error": "In our tests on 28 metals, its plasma frequencies missed the measured ones by 13% in the median and were mostly too high, most of all in the magnets Fe and FeSn, at 1.7 and 2.6 times the measured."}, "notes": ["BoltzTraP2 interpolated the bands from 1240 irreducible k-points. The sums over the Fermi surface are at 300 K, without spin–orbit coupling. The plasma frequency is Drude's, unscreened. All electrons are taken to have one mean free path λ, which isn't calculated. Correlations that make electrons heavier are left out."], "structure": {"cell": {"a": 7.177}, "sites": [["Sr", "4a", 0, 0, 0], ["Sc", "4b", 0.5, 0.5, 0.5], ["Au", "8c", 0.25, 0.25, 0.25]], "relaxed_in": "r²SCAN", "starting_structure": "a guess, made by putting other elements into a known structure and scaling its cell"}, "values": {"plasma_frequency_eV": 5.77, "rms_fermi_velocity_1e5_m_per_s": 6.03, "resistivity_times_mean_free_path_1e-16_ohm_m2": 9.47}, "ground_state": {"method": "r²SCAN", "program": "dft", "energy_above_hull_meV_per_atom": 231, "magnetic_order": "none"}, "notes_on_the_results": {"notes": ["On their own k-mesh, these sums have 0.81 states per eV and atom at the Fermi level."]}, "run_times": {"this_property": ["r²SCAN single point with band energies, 8 runs (4 atoms, 8×8×8 k-mesh): from 8 s (bands at 35 k-points) to 15 s (bands at 320 k-points) on 4 vCPUs (AMD EPYC), summing to 88 s.", "r²SCAN single point with band energies (4 atoms, 8×8×8 k-mesh, bands at 1,240 k-points): 14 s on 16 vCPUs (AMD EPYC).", "BoltzTraP2, band interpolation and Boltzmann transport, 5 runs (4 atoms, 3 bands): from 8 s (35 irreducible k-points) to 40 s (1,240 irreducible k-points) on 4 vCPUs (AMD EPYC), summing to 83 s.", "Together these used 15 vCPU-minutes."]}}